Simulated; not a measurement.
{"material": "C2/m SrBi₂O₄(100) on I-42d ZnSnAs₂(110)", "family": "junctions of semiconductors and insulators", "design": {"substrate": "ZnSnAs2", "film": "SrBi2O4", "fit": 1}, "method": "One abrupt interface between two stoichiometric slabs in vacuum, at 0 K, with the film strained to the substrate. Indices are on the axes of each space group's standard setting. Each crystal was relaxed beforehand in r²SCAN+rVV10 in VASP. The learned potential PET-MAD ranked its faces and endings, and with D3 chose the arrangement, and but for magnetic metals and some other magnets set the film's thinning and inner displacements and each slab's far face, which DFT holds as they are. r²SCAN+rVV10 in our DFT code (PAW, 480 eV, dipole correction) relaxed up to 6 Å on each side of the interface, and the same atoms of each slab alone, for up to three pairs of endings. The values are those of the pair with the highest work of separation less the cost of its two cuts, which is the potential's less what the bare slabs gain in DFT. Band edges are those of the unstrained bulk crystals in HSE06, plus any spin–orbit shift from r²SCAN in VASP, lined up by the atoms' potentials in each slab's middle, and followed to the interface along any field there.", "check_against_measurements": {"summary": "The valence offsets were compared with published measurements on 103 pairs, whatever face was measured, and the conduction offsets on 40, many of them derived from measured gaps. They were 0.91 and 0.93 eV off (root mean square). Half of the valence offsets were within 0.38 eV, but 19 missed by over 1 eV, and the worst by 3.9 eV. Sorted afterwards, those with a face that is said to be made neutral by a partly filled plane, or with a warning of a field, did no better than predicting no change, and those with a gap of over 6 eV were about 1.2 eV off. The work and the dipole are unchecked. About a fifth of the library was added after this comparison: most of its magnets, ordered alloys and semimetals, every crystal of over 24 atoms, and those with Pr, Nd or a noble gas.", "properties": {"valence offset": {"bar": "missed, with a mean error in a change of 0.92 eV, against a bar of 0.35 and 1.76 for predicting no change", "least_change_taken_as_resolved": "0.95 eV"}, "conduction offset": {"bar": "missed, with a mean error in a change of 0.70 eV, against a bar of 0.35 and 1.42 for predicting no change", "least_change_taken_as_resolved": "0.95 eV"}}}, "known_limit": "Our DFT code often warns that a k-mesh, which is shifted off Γ, lacks the crystal's symmetry. For 107 bulk crystals with that warning, the HSE06 gaps were within 0.1 eV of VASP's. Its effect on the slabs is untested.", "warnings": ["Nothing tests how far the two crystals would react in time, or whether this interface could be grown. Other faces, endings or oxygen contents can give very different values."], "caution": "Some of these results are doubtful; see the notes after them.", "substrate": {"formula": "ZnSnAs2", "space_group": "I-42d", "lattice_lengths_A": [5.851, 5.851, 11.709], "face": "(110)", "cells_in_the_ending": 1, "outer_planes_before_relaxing": "ZnSnAs₂, ZnSnAs₂ at 2.2 Å", "on_the_relaxed_bare_face": "each element's outermost atom lies at a depth of 0.0 Å for As, 0.7 Å for Sn and 0.8 Å for Zn", "hse06_gap_eV": 0.64, "r2scan_rvv10_gap_without_spin_orbit_coupling_eV": 0.35, "spin_orbit_coupling_included": true, "bare_ionisation_energy_eV": 5.13, "bare_electron_affinity_eV": 4.48}, "film": {"formula": "SrBi2O4", "space_group": "C2/m", "lattice_lengths_A": [19.207, 4.337, 6.036], "face": "(100)", "cells_in_the_ending": 1, "outer_planes_before_relaxing": "BiO₂, Bi at 0.4 Å, O at 1.9 Å, O at 2.5 Å", "on_the_relaxed_bare_face": "each element's outermost atom lies at a depth of 0.0 Å for Bi, 0.3 Å for O and 3.1 Å for Sr", "note": "The lattice lengths are the unstrained crystal's, and the bare levels the strained film's.", "hse06_gap_eV": 3.53, "r2scan_rvv10_gap_without_spin_orbit_coupling_eV": 2.99, "spin_orbit_coupling_included": true, "bare_ionisation_energy_eV": 5.42, "bare_electron_affinity_eV": 1.89}, "fit": "2 cells of SrBi₂O₄(100) on 1 of ZnSnAs₂(110), with [011] along [1-11], in 48.4 Å² and 100 atoms; the film is strained by −3.0% and −4.6% in the plane and +3.1% along its normal", "values": {"valence_offset_eV": -2.43, "conduction_offset_eV": 0.46, "work_of_separation_J_per_m2": 0.72, "shortest_distance_across_A": 2.02, "interface_dipole_eV": -2.14, "alignment": "straddling (type I), with the lower conduction edge in ZnSnAs₂ and the higher valence edge in ZnSnAs₂"}, "standard_errors": {}, "definitions": {"valence_offset_eV": "The film's valence edge less the substrate's.", "conduction_offset_eV": "The film's conduction edge less the substrate's.", "work_of_separation_J_per_m2": "The energy to part the interface into two relaxed slabs, with the film still strained.", "shortest_distance_across_A": "The shortest distance between an atom of the substrate and one of the film.", "interface_dipole_eV": "How far joining raises the film's levels against the substrate's, from where a common vacuum level puts them."}, "search": ["the learned potential PET-MAD, with D3's dispersion, relaxed 32 placings, and has a work of separation of 0.72 J/m² for this one", "ZnSnAs₂ ends, before relaxing and in one cell of its face, in ZnSnAs₂, ZnSnAs₂ at 2.2 Å", "SrBi₂O₄ ends, before relaxing and in one cell of its face, in BiO₂, Bi at 0.4 Å, O at 1.9 Å, O at 2.5 Å"], "other_endings": [], "bonding": "shortest distance across 2.02 Å (O–Sn, the film's atom first); contacts within 1.17 times their covalent radii and 0.7 Å of both atoms' shortest: O–Sn 2.1 per nm² at 2.02 Å", "structure": {"cell_A": [[7.169, 0.0, 0.0], [-2.394, 6.757, 0.0], [0.0, 0.0, 53.76]], "symbols": "As Zn Sn As As Zn Sn As As Zn Sn As As Zn Sn As As Zn Sn As As Zn Sn As As Zn Sn As As Zn Sn As As Zn Sn As As Zn Sn As As Zn Sn As Bi O O Bi O O Sr Sr O O Bi O O Bi Bi O O Bi O O Sr Sr O O Bi O O Bi Bi O O Bi O O Sr Sr O O Bi O O Bi Bi O O Bi O O Sr Sr O O Bi O O Bi", "substrate_atoms": 44, "positions_from_the_learned_potential_A": [[4.86, 4.08, 6.78], [2.67, 3.09, 7.44], [-2.02, 6.59, 7.41], [2.6, 0.79, 6.72], [1.25, 4.32, 8.96], [3.51, 0.04, 8.91], [-1.18, 3.35, 9.03], [5.87, 0.74, 9.17], [2.34, 0.76, 10.99], [-2.39, 6.75, 11.13], [2.39, 3.39, 11.12], [4.85, 4.29, 11.22], [6.03, 0.92, 13.08], [-1.2, 3.38, 13.18], [3.58, 0.0, 13.18], [1.14, 4.14, 13.28], [4.72, 4.14, 15.15], [2.39, 3.38, 15.25], [-0.0, 0.0, 15.25], [2.45, 0.92, 15.35], [1.25, 4.3, 17.22], [1.19, 6.76, 17.32], [-1.2, 3.38, 17.32], [5.92, 0.77, 17.41], [2.33, 0.77, 19.29], [-0.0, 0.0, 19.39], [2.39, 3.38, 19.39], [4.83, 4.3, 19.48], [6.03, 0.92, 21.36], [5.97, 3.38, 21.45], [3.58, 0.0, 21.45], [1.14, 4.14, 21.55], [4.73, 4.14, 23.41], [2.41, 3.37, 23.49], [0.0, 0.0, 23.52], [2.46, 0.92, 23.64], [1.28, 4.33, 25.41], [3.51, 0.01, 25.7], [-1.15, 3.39, 25.58], [5.88, 0.77, 25.68], [2.52, 0.7, 27.81], [-2.0, 6.62, 27.14], [2.54, 3.26, 27.43], [4.95, 4.26, 27.79], [5.94, 3.46, 47.04], [-0.59, 5.54, 46.62], [4.21, 4.68, 46.76], [0.02, 0.05, 46.45], [-0.59, 3.01, 45.14], [2.57, 3.31, 44.44], [-0.24, 5.29, 43.93], [0.79, 2.04, 43.21], [5.14, 4.02, 42.67], [1.17, 4.31, 42.03], [5.28, 3.91, 40.66], [-1.29, 6.03, 40.34], [1.12, 1.81, 40.48], [6.53, 0.52, 40.1], [-0.5, 5.48, 37.17], [4.91, 4.19, 36.79], [-2.24, 6.72, 36.93], [0.74, 2.08, 36.61], [4.86, 1.69, 35.24], [0.88, 2.03, 34.57], [5.26, 3.99, 34.1], [1.64, 3.96, 33.18], [-1.37, 6.1, 33.0], [-0.56, 3.7, 31.62], [3.7, 2.49, 30.86], [3.54, 4.59, 31.32], [1.71, 3.91, 29.15], [0.08, 2.42, 30.03], [3.56, 0.08, 47.04], [4.19, 2.16, 46.62], [1.82, 1.31, 46.76], [2.4, 3.43, 46.45], [1.8, 6.39, 45.14], [-2.21, 6.69, 44.44], [4.54, 1.91, 43.93], [3.18, 5.41, 43.21], [2.75, 0.64, 42.67], [5.95, 0.93, 42.03], [2.9, 0.53, 40.66], [3.49, 2.66, 40.34], [3.51, 5.19, 40.48], [1.75, 3.9, 40.1], [4.28, 2.1, 37.17], [2.52, 0.81, 36.79], [2.54, 3.34, 36.93], [3.13, 5.46, 36.61], [0.07, 5.07, 35.24], [3.21, 5.34, 34.57], [2.82, 0.54, 34.11], [6.24, 0.71, 33.41], [3.97, 2.32, 32.86], [1.16, 6.14, 31.6], [-0.97, 5.81, 31.06], [1.67, 1.95, 31.34], [6.29, 0.67, 30.96], [2.56, 5.94, 30.02]], "relaxed_positions_A": [[4.86, 4.08, 6.78], [2.67, 3.09, 7.44], [-2.02, 6.59, 7.41], [2.6, 0.79, 6.72], [1.25, 4.32, 8.96], [3.51, 0.04, 8.91], [-1.18, 3.35, 9.03], [5.87, 0.74, 9.17], [2.34, 0.76, 10.99], [-2.39, 6.75, 11.13], [2.39, 3.39, 11.12], [4.85, 4.29, 11.22], [6.03, 0.92, 13.08], [-1.2, 3.38, 13.18], [3.58, 0.0, 13.18], [1.14, 4.14, 13.28], [4.72, 4.14, 15.15], [2.39, 3.38, 15.25], [0.0, 0.0, 15.25], [2.45, 0.92, 15.35], [1.25, 4.3, 17.22], [1.19, 6.76, 17.32], [-1.2, 3.38, 17.32], [5.92, 0.77, 17.41], [2.33, 0.77, 19.29], [0.0, 0.0, 19.39], [2.39, 3.38, 19.39], [4.83, 4.3, 19.48], [6.03, 0.92, 21.36], [5.97, 3.38, 21.45], [3.58, 0.0, 21.45], [1.14, 4.14, 21.55], [4.74, 4.13, 23.43], [2.41, 3.36, 23.49], [-0.0, -0.01, 23.51], [2.45, 0.91, 23.65], [1.28, 4.34, 25.43], [3.49, 0.01, 25.72], [-1.14, 3.38, 25.59], [5.88, 0.76, 25.68], [2.51, 0.7, 27.86], [-2.0, 6.61, 27.14], [2.54, 3.26, 27.43], [4.96, 4.25, 27.81], [5.94, 3.46, 47.01], [-0.59, 5.55, 46.59], [4.2, 4.69, 46.73], [0.01, 0.05, 46.43], [-0.59, 3.01, 45.12], [2.57, 3.31, 44.42], [-0.25, 5.3, 43.9], [0.79, 2.04, 43.18], [5.14, 4.02, 42.65], [1.17, 4.32, 42.01], [5.28, 3.92, 40.64], [-1.29, 6.04, 40.32], [1.12, 1.81, 40.46], [6.53, 0.53, 40.08], [-0.5, 5.48, 37.15], [4.9, 4.2, 36.77], [-2.24, 6.73, 36.91], [0.74, 2.09, 36.59], [4.85, 1.7, 35.22], [0.87, 2.04, 34.55], [5.24, 4.01, 34.06], [1.63, 3.98, 33.15], [-1.39, 6.11, 32.98], [-0.57, 3.7, 31.63], [3.69, 2.51, 30.84], [3.56, 4.6, 31.32], [1.77, 3.89, 29.19], [0.09, 2.44, 30.03], [3.55, 0.08, 47.01], [4.19, 2.17, 46.59], [1.82, 1.31, 46.73], [2.4, 3.43, 46.43], [1.8, 6.39, 45.12], [-2.21, 6.69, 44.42], [4.53, 1.92, 43.9], [3.18, 5.42, 43.18], [2.75, 0.64, 42.65], [5.95, 0.94, 42.01], [2.89, 0.54, 40.64], [3.49, 2.66, 40.32], [3.51, 5.19, 40.46], [1.75, 3.91, 40.08], [4.28, 2.1, 37.15], [2.52, 0.82, 36.77], [2.54, 3.35, 36.91], [3.13, 5.47, 36.59], [0.07, 5.08, 35.22], [3.2, 5.36, 34.55], [2.81, 0.56, 34.06], [6.23, 0.73, 33.37], [3.99, 2.31, 32.83], [1.15, 6.13, 31.61], [-0.98, 5.8, 31.05], [1.68, 1.97, 31.35], [6.31, 0.67, 30.93], [2.55, 5.94, 30.01]], "largest_force_eV_per_A": 0.069}, "notes_on_the_results": {"warnings": ["In the slab of SrBi₂O₄, the elements' potentials have shifted from the bulk's by amounts that differ by 0.25 eV, and their mean places its edges.", "The joined cell has rearranged, moving an atom of O in SrBi₂O₄ by 1.4 Å, and another search could end elsewhere."]}, "run_times": ["structure search with the learned potential PET-MAD and D3 (100 atoms): 334 s on 16 vCPUs (Intel Xeon).", "r²SCAN+rVV10 potentials and edges of a bulk crystal in our DFT code, 2 runs (8 to 14 atoms): 6 to 9 s each on 16 vCPUs (AMD EPYC).", "HSE06 band edges of a bulk crystal in our DFT code, 2 runs (8 to 14 atoms): 9 to 13 s each on 16 vCPUs (AMD EPYC).", "r²SCAN+rVV10 relaxation of a slab in our DFT code, 3 runs (44 to 100 atoms): 56 to 544 s each on 16 vCPUs (AMD EPYC, Intel Xeon).", "r²SCAN+rVV10 single point of a slab in our DFT code, 3 runs (44 to 100 atoms): 32 to 174 s each on 16 vCPUs (AMD EPYC, Intel Xeon)."]}